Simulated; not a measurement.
{"material": "Cmce Ga(100) on Fm-3m SrSe(100)", "family": "metals on semiconductors and insulators", "design": {"substrate": "SrSe", "film": "Ga", "fit": 1}, "method": "One abrupt interface between two stoichiometric slabs in vacuum, at 0 K, with the film strained to the substrate. Indices are on the axes of each space group's standard setting. Each crystal was relaxed beforehand in r²SCAN+rVV10 in VASP. The learned potential PET-MAD ranked its faces and endings, and with D3 chose the arrangement, and but for magnetic metals and some other magnets set the film's thinning and inner displacements and each slab's far face, which DFT holds as they are. r²SCAN+rVV10 in our DFT code (PAW, 480 eV, dipole correction) relaxed up to 6 Å on each side of the interface, and the same atoms of each slab alone, for up to three pairs of endings. The values are those of the pair with the highest work of separation less the cost of its two cuts, which is the potential's less what the bare slabs gain in DFT. Band edges are those of the unstrained bulk crystals in HSE06, plus any spin–orbit shift from r²SCAN in VASP, lined up by the atoms' potentials in each slab's middle, and followed to the interface along any field there.", "check_against_measurements": {"summary": "The barriers were compared with published measurements on 249 pairs, whatever face was measured and with a pair's two barriers related by its measured gap, and were 0.45 eV off for electrons and 0.53 for holes (root mean square), with the largest misses on wide gaps. Their differences between two substrates under one metal beat predicting none, though for electrons only narrowly without the gaps of over 5 eV, but those between two metals on one substrate didn't: they were 0.44 eV off against 0.38, though 70% of those measured at 0.2 eV or more had the right sign. The works were compared with those of 62 pairs, mostly from liquid drops on ceramics or glass and then raised by 28% (the median by which the solid metals' calculated surface energies exceed their liquids' measured surface tensions), and were 0.76 J/m² too high on average, most of all on nitrides, SiC and diamond, and their differences were worse than predicting none (1.04 against 0.54 J/m²). The dipole is unchecked. Where two metals' barriers were calculated to differ by 0.65 eV or more, the measured difference was typically a third of that, so a ranking of metals is the calculation's, and may not hold in real contacts. The 25 electron barriers that were calculated at 0.6 eV or less, with 1.5 eV or more for holes, were 0.5 eV too low on average. About a fifth of the library was added after this comparison: most of its magnets, ordered alloys and semimetals, every crystal of over 24 atoms, and those with Pr, Nd or a noble gas. Eleven electron barriers with those metals, seven of them Cr's, were then 0.77 eV off, or 0.43 without Cr on BN, which was 2.2 eV too low. Three more were stopped unfinished.", "properties": {"electron barrier": {"bar": "missed, with an error in a change of substrate of 0.63 eV, against a bar of 0.40 and 1.31 for predicting no change", "least_change_taken_as_resolved": "0.65 eV"}, "hole barrier": {"bar": "missed, with an error in a change of substrate of 0.80 eV, against a bar of 0.40 and 1.71 for predicting no change", "least_change_taken_as_resolved": "0.8 eV"}}, "failed": {"a barrier's change between two metals on one substrate": "an error of 0.44 eV, against a bar of 0.40 and 0.38 for predicting no change", "work of separation": "an error in a change of 1.04 J/m², against a bar of 0.45 and 0.54 for predicting no change"}}, "known_limit": "Against measurements of liquid metals on crystals with a gap, this method's works of separation did worse than predicting no change. They are those of ideal, clean faces, and can be many times the measured ones, above all on diamond, SiC and nitrides. Our DFT code often warns that a k-mesh, which is shifted off Γ, lacks the crystal's symmetry. For 107 bulk crystals with that warning, the HSE06 gaps were within 0.1 eV of VASP's. Its effect on the slabs is untested.", "warnings": ["Nothing tests how far the two crystals would react in time, or whether this interface could be grown. Other faces, endings or oxygen contents can give very different values."], "substrate": {"formula": "SrSe", "space_group": "Fm-3m", "lattice_lengths_A": [6.251, 6.251, 6.251], "face": "(100)", "cells_in_the_ending": 1, "outer_planes_before_relaxing": "SrSe, SrSe at 3.1 Å", "on_the_relaxed_bare_face": "each element's outermost atom lies at a depth of 0.0 Å for Se and 0.1 Å for Sr", "hse06_gap_eV": 2.94, "r2scan_rvv10_gap_without_spin_orbit_coupling_eV": 2.6, "spin_orbit_coupling_included": true, "bare_ionisation_energy_eV": 4.91, "bare_electron_affinity_eV": 1.97}, "film": {"formula": "Ga", "space_group": "Cmce", "lattice_lengths_A": [4.465, 7.564, 4.483], "face": "(100)", "cells_in_the_ending": 1, "outer_planes_before_relaxing": "Ga₄, Ga₄ at 2.2 Å", "note": "The lattice lengths are the unstrained crystal's, and the bare levels the strained film's.", "bare_work_function_eV": 4.41}, "fit": "3 cells of Ga(100) on 5 of SrSe(100), with [001] along [011], in 97.7 Å² and 132 atoms; the film is strained by −1.4% and −2.6% in the plane and +2.7% along its normal", "values": {"electron_barrier_eV": 1.26, "hole_barrier_eV": 1.68, "work_of_separation_J_per_m2": 0.6, "shortest_distance_across_A": 2.68, "interface_dipole_eV": 1.18}, "standard_errors": {}, "definitions": {"electron_barrier_eV": "The substrate's conduction edge less the Fermi level.", "hole_barrier_eV": "The Fermi level less the substrate's valence edge.", "work_of_separation_J_per_m2": "The energy to part the interface into two relaxed slabs, with the film still strained.", "shortest_distance_across_A": "The shortest distance between an atom of the substrate and one of the film.", "interface_dipole_eV": "How far joining raises the film's levels against the substrate's, from where a common vacuum level puts them."}, "search": ["the learned potential PET-MAD, with D3's dispersion, relaxed 32 placings, and has a work of separation of 0.61 J/m² for this one", "SrSe ends, before relaxing and in one cell of its face, in SrSe, SrSe at 3.1 Å", "Ga ends, before relaxing and in one cell of its face, in Ga₄, Ga₄ at 2.2 Å"], "other_endings": [], "bonding": "shortest distance across 2.68 Å (Ga–Se, the film's atom first); contacts within 1.17 times their covalent radii and 0.7 Å of both atoms' shortest: Ga–Se 4.1 per nm² at 2.68–2.72 Å, Ga–Sr 7.2 per nm² at 3.23–3.68 Å", "structure": {"cell_A": [[4.42, 0.0, 0.0], [0.0, 22.101, 0.0], [0.0, 0.0, 43.2]], "symbols": "Sr Se Sr Se Sr Se Sr Se Sr Se Sr Se Sr Se Sr Se Sr Se Sr Se Sr Se Sr Se Sr Se Sr Se Sr Se Sr Se Sr Se Sr Se Sr Se Sr Se Sr Se Sr Se Sr Se Sr Se Sr Se Sr Se Sr Se Sr Se Sr Se Sr Se Ga Ga Ga Ga Ga Ga Ga Ga Ga Ga Ga Ga Ga Ga Ga Ga Ga Ga Ga Ga Ga Ga Ga Ga Ga Ga Ga Ga Ga Ga Ga Ga Ga Ga Ga Ga Ga Ga Ga Ga Ga Ga Ga Ga Ga Ga Ga Ga Ga Ga Ga Ga Ga Ga Ga Ga Ga Ga Ga Ga Ga Ga Ga Ga Ga Ga Ga Ga Ga Ga Ga Ga", "substrate_atoms": 60, "positions_from_the_learned_potential_A": [[2.21, 2.21, 6.67], [0.0, 0.0, 6.59], [0.0, 0.0, 9.71], [2.21, 2.21, 9.73], [2.21, 2.21, 12.84], [0.0, 0.0, 12.84], [0.0, 0.0, 15.97], [2.21, 2.21, 15.97], [2.22, 2.21, 19.07], [0.0, 0.02, 19.09], [4.42, 22.05, 22.25], [2.24, 2.23, 22.15], [2.21, 6.63, 6.67], [0.0, 4.42, 6.59], [0.0, 4.43, 9.71], [2.21, 6.63, 9.73], [2.21, 6.63, 12.84], [0.0, 4.42, 12.84], [0.0, 4.42, 15.97], [2.21, 6.63, 15.97], [2.21, 6.64, 19.08], [0.0, 4.43, 19.1], [0.02, 4.4, 22.25], [2.22, 6.62, 22.17], [2.21, 11.05, 6.67], [0.0, 8.84, 6.59], [0.0, 8.85, 9.71], [2.21, 11.05, 9.73], [2.21, 11.05, 12.84], [0.0, 8.84, 12.84], [0.0, 8.84, 15.97], [2.21, 11.05, 15.97], [2.2, 11.03, 19.09], [4.42, 8.84, 19.13], [4.42, 8.82, 22.34], [2.19, 11.04, 22.2], [2.21, 15.47, 6.67], [0.0, 13.27, 6.59], [0.0, 13.27, 9.71], [2.21, 15.47, 9.73], [2.21, 15.47, 12.84], [0.0, 13.26, 12.84], [0.0, 13.26, 15.97], [2.21, 15.47, 15.97], [2.2, 15.47, 19.07], [4.41, 13.24, 19.1], [4.38, 13.27, 22.25], [2.16, 15.45, 22.15], [2.21, 19.89, 6.67], [0.0, 17.69, 6.59], [0.0, 17.69, 9.71], [2.21, 19.89, 9.73], [2.21, 19.89, 12.84], [0.0, 17.68, 12.84], [0.0, 17.68, 15.97], [2.21, 19.89, 15.97], [2.21, 19.89, 19.09], [4.41, 17.66, 19.08], [4.41, 17.72, 22.24], [2.2, 19.89, 22.13], [2.01, 3.86, 36.61], [2.49, 21.06, 36.6], [4.22, 2.64, 36.61], [0.28, 0.18, 36.61], [1.76, 0.29, 34.32], [2.74, 2.55, 34.32], [3.97, 20.96, 34.31], [0.53, 3.97, 34.33], [1.85, 3.94, 32.06], [2.64, 21.01, 32.05], [4.06, 2.58, 32.05], [0.43, 0.25, 32.05], [1.92, 0.28, 29.84], [2.59, 2.62, 29.79], [4.13, 21.01, 29.82], [0.4, 3.96, 29.82], [1.82, 3.97, 27.5], [2.69, 20.99, 27.59], [3.99, 2.57, 27.59], [0.5, 0.32, 27.61], [1.95, 0.19, 25.33], [2.36, 2.61, 24.84], [4.15, 21.03, 25.42], [0.17, 3.83, 25.41], [2.01, 18.6, 36.61], [2.49, 13.69, 36.6], [4.22, 17.38, 36.61], [0.28, 14.91, 36.61], [1.76, 15.03, 34.32], [2.74, 17.28, 34.32], [3.97, 13.59, 34.31], [0.53, 18.71, 34.33], [1.85, 18.67, 32.06], [2.64, 13.64, 32.05], [4.06, 17.32, 32.05], [0.43, 14.99, 32.05], [1.9, 14.97, 29.79], [2.58, 17.3, 29.84], [4.1, 13.62, 29.82], [0.37, 18.67, 29.82], [1.8, 18.7, 27.59], [2.69, 13.61, 27.53], [3.99, 17.26, 27.63], [0.53, 15.01, 27.56], [2.06, 14.96, 24.86], [2.54, 17.37, 25.35], [4.25, 13.76, 25.4], [0.33, 18.62, 25.42], [2.01, 11.23, 36.61], [2.49, 6.33, 36.6], [4.22, 10.01, 36.61], [0.28, 7.55, 36.61], [1.76, 7.66, 34.32], [2.74, 9.92, 34.32], [3.97, 6.23, 34.31], [0.53, 11.34, 34.33], [1.85, 11.31, 32.06], [2.64, 6.27, 32.05], [4.06, 9.95, 32.05], [0.43, 7.62, 32.05], [1.9, 7.62, 29.79], [2.6, 9.96, 29.8], [4.07, 6.27, 29.81], [0.43, 11.31, 29.82], [1.91, 11.27, 27.32], [2.61, 6.31, 27.36], [4.09, 9.94, 27.66], [0.44, 7.63, 27.62], [2.14, 7.49, 24.72], [2.28, 10.09, 24.72], [4.36, 6.36, 25.35], [0.06, 11.24, 25.38]], "relaxed_positions_A": [[2.21, 2.21, 6.67], [0.0, 0.0, 6.59], [0.0, 0.0, 9.71], [2.21, 2.21, 9.73], [2.21, 2.21, 12.84], [0.0, 0.0, 12.84], [0.0, 0.0, 15.97], [2.21, 2.21, 15.97], [2.22, 2.21, 19.07], [0.01, 0.02, 19.09], [4.43, 22.04, 22.23], [2.25, 2.22, 22.15], [2.21, 6.63, 6.67], [0.0, 4.42, 6.59], [0.0, 4.43, 9.71], [2.21, 6.63, 9.73], [2.21, 6.63, 12.84], [0.0, 4.42, 12.84], [0.0, 4.42, 15.97], [2.21, 6.63, 15.97], [2.21, 6.64, 19.07], [0.01, 4.43, 19.1], [0.03, 4.42, 22.24], [2.22, 6.63, 22.14], [2.21, 11.05, 6.67], [0.0, 8.84, 6.59], [0.0, 8.85, 9.71], [2.21, 11.05, 9.73], [2.21, 11.05, 12.84], [0.0, 8.84, 12.84], [0.0, 8.84, 15.97], [2.21, 11.05, 15.97], [2.21, 11.03, 19.07], [4.42, 8.83, 19.12], [4.42, 8.82, 22.31], [2.2, 11.02, 22.16], [2.21, 15.47, 6.67], [0.0, 13.27, 6.59], [0.0, 13.27, 9.71], [2.21, 15.47, 9.73], [2.21, 15.47, 12.84], [0.0, 13.26, 12.84], [0.0, 13.26, 15.97], [2.21, 15.47, 15.97], [2.2, 15.46, 19.07], [4.41, 13.24, 19.1], [4.4, 13.23, 22.24], [2.18, 15.43, 22.15], [2.21, 19.89, 6.67], [0.0, 17.69, 6.59], [0.0, 17.69, 9.71], [2.21, 19.89, 9.73], [2.21, 19.89, 12.84], [0.0, 17.68, 12.84], [0.0, 17.68, 15.97], [2.21, 19.89, 15.97], [2.21, 19.89, 19.08], [4.42, 17.65, 19.09], [4.42, 17.72, 22.22], [2.21, 19.88, 22.12], [2.0, 3.87, 36.68], [2.48, 21.06, 36.67], [4.21, 2.65, 36.67], [0.27, 0.18, 36.67], [1.76, 0.29, 34.39], [2.73, 2.55, 34.38], [3.97, 20.96, 34.38], [0.52, 3.97, 34.39], [1.85, 3.94, 32.12], [2.64, 21.01, 32.12], [4.06, 2.59, 32.11], [0.43, 0.25, 32.12], [1.86, 0.29, 29.88], [2.63, 2.6, 29.83], [4.07, 21.0, 29.86], [0.44, 3.98, 29.88], [1.82, 3.99, 27.55], [2.69, 20.98, 27.61], [3.99, 2.57, 27.62], [0.51, 0.32, 27.65], [1.96, 0.19, 25.33], [2.36, 2.63, 24.8], [4.17, 21.06, 25.42], [0.16, 3.83, 25.43], [2.0, 18.6, 36.68], [2.48, 13.7, 36.67], [4.21, 17.38, 36.67], [0.27, 14.92, 36.67], [1.76, 15.03, 34.39], [2.73, 17.29, 34.38], [3.97, 13.6, 34.38], [0.52, 18.71, 34.39], [1.85, 18.67, 32.12], [2.64, 13.64, 32.12], [4.06, 17.32, 32.11], [0.43, 14.99, 32.12], [1.85, 14.98, 29.83], [2.62, 17.29, 29.88], [4.04, 13.59, 29.87], [0.41, 18.68, 29.87], [1.79, 18.71, 27.62], [2.67, 13.6, 27.55], [3.98, 17.25, 27.65], [0.5, 15.01, 27.61], [2.09, 14.96, 24.8], [2.52, 17.39, 25.34], [4.29, 13.76, 25.42], [0.31, 18.62, 25.43], [2.0, 11.23, 36.68], [2.48, 6.33, 36.67], [4.21, 10.01, 36.67], [0.27, 7.55, 36.67], [1.76, 7.66, 34.39], [2.73, 9.92, 34.38], [3.97, 6.23, 34.38], [0.52, 11.34, 34.39], [1.85, 11.31, 32.12], [2.64, 6.27, 32.12], [4.06, 9.95, 32.11], [0.43, 7.62, 32.12], [1.85, 7.64, 29.83], [2.63, 9.94, 29.83], [4.03, 6.26, 29.85], [0.45, 11.31, 29.85], [1.83, 11.27, 27.42], [2.66, 6.31, 27.43], [4.02, 9.92, 27.64], [0.48, 7.65, 27.62], [2.13, 7.48, 24.71], [2.32, 10.12, 24.72], [4.34, 6.38, 25.35], [0.1, 11.21, 25.35]], "largest_force_eV_per_A": 0.015}, "run_times": ["structure search with the learned potential PET-MAD and D3 (132 atoms): 146 s on 16 vCPUs (AMD EPYC).", "r²SCAN+rVV10 potentials and edges of a bulk crystal in our DFT code (2 atoms): 7 s on 16 vCPUs (Intel Xeon).", "HSE06 band edges of a bulk crystal in our DFT code (2 atoms): 6 s on 16 vCPUs (AMD EPYC).", "r²SCAN+rVV10 relaxation of a slab in our DFT code, 3 runs (60 to 132 atoms): 78 to 567 s each on 16 vCPUs (AMD EPYC, Intel Xeon).", "r²SCAN+rVV10 single point of a slab in our DFT code (132 atoms): 413 s on 60 vCPUs (Intel Xeon).", "r²SCAN+rVV10 single point of a slab in our DFT code, 2 runs (60 to 72 atoms): 74 to 109 s each on 16 vCPUs (AMD EPYC)."]}